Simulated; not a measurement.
{"material": "amorphous Si₁₈Ge₉Te₇₃", "family": "chalcogenide glasses", "design": {"Ge": 9, "As": 0, "Sb": 0, "Si": 18, "Ga": 0, "chalcogens": {"Te": 100}}, "nominal_atomic_percent": {"Si": 18, "Ge": 9, "Te": 73.0}, "method": "One small cell of this glass, which a learned potential quenched from the melt. r²SCAN-D3 in the DFT code relaxed the atoms without spin, in a cell whose volume the potential had set, and HSE06 was run on the result. A gap lies between a cell's highest filled and lowest empty levels at Γ. The gap without tail states leaves about four orbitals per hundred atoms out of each band. The formation energy is from the elements' crystals, with no correction. The quench is many orders of magnitude faster than any real melt's, and the glass has no hydrogen or pores, so a deposited film may be denser or lighter. This composition may crystallise or unmix when it is really melted. In tests r²SCAN-D3 lowered the potential's resting cells by 20 to 75 meV/atom, so the potential's structures are approximate.", "check_against_measurements": "None of these values has been checked against measurements.", "atoms_in_the_cell": {"Ge": 7, "Si": 14, "Te": 57}, "shows_crystalline_order": false, "formation_energy_ev_per_atom": 0.054, "r2scan_gap_ev": 0.147, "r2scan_gap_without_tail_states_ev": 1.077, "hse06_gap_ev": 0.223, "hse06_gap_without_tail_states_ev": 1.449, "relaxation": {"converged": true, "steps": 15, "energy_change_ev": -1.547, "largest_force_left_ev_per_angstrom": 0.048}, "structure_from_the_learned_potential": {"cubic_cell_side_angstrom": 14.155, "positions_angstrom": {"Ge": [[3.337, 5.749, 11.995], [3.604, 1.247, 8.745], [0.767, 9.012, 12.324], [7.839, 9.981, 11.306], [7.339, 6.738, 3.599], [1.359, 6.694, 8.865], [4.37, 9.365, 2.494]], "Si": [[10.601, 2.09, 9.317], [13.42, 11.313, 0.254], [9.497, 2.731, 7.283], [2.86, 13.728, 6.01], [7.275, 1.185, 9.669], [10.06, 12.59, 8.838], [0.069, 8.708, 8.513], [0.422, 3.164, 2.287], [2.914, 9.867, 6.043], [7.974, 2.461, 3.506], [12.22, 5.428, 8.222], [3.893, 7.674, 0.795], [3.679, 11.804, 4.955], [10.97, 4.569, 1.988]], "Te": [[12.151, 5.193, 14.004], [2.894, 12.867, 8.375], [5.733, 11.542, 11.194], [9.121, 1.531, 11.323], [10.352, 5.006, 6.577], [2.229, 1.069, 13.498], [12.457, 9.196, 13.484], [4.55, 4.685, 9.937], [11.172, 11.571, 6.828], [12.042, 0.067, 9.005], [5.589, 5.837, 1.055], [0.28, 5.115, 7.089], [6.79, 4.309, 4.704], [0.332, 10.563, 10.149], [1.306, 2.294, 9.46], [3.915, 9.775, 8.341], [9.006, 3.131, 1.284], [3.925, 6.799, 8.213], [1.968, 4.969, 3.138], [1.486, 0.864, 2.658], [13.291, 11.243, 2.775], [4.35, 1.577, 6.147], [4.098, 8.246, 12.49], [7.178, 3.211, 8.149], [0.783, 0.276, 11.29], [6.178, 11.591, 5.238], [11.896, 7.821, 9.009], [7.565, 7.896, 9.753], [0.783, 5.883, 11.317], [6.62, 0.682, 0.087], [7.93, 9.298, 13.847], [9.459, 7.003, 13.42], [5.843, 12.174, 13.874], [10.527, 11.084, 2.679], [4.035, 3.979, 13.807], [0.569, 0.267, 5.236], [3.771, 7.95, 4.641], [0.367, 9.649, 6.156], [10.115, 6.89, 2.814], [9.958, 13.046, 0.833], [7.68, 13.273, 8.24], [7.217, 7.494, 6.214], [1.498, 6.969, 1.26], [0.053, 3.161, 13.953], [12.452, 3.362, 3.639], [1.627, 11.36, 13.558], [5.121, 1.171, 10.944], [6.828, 10.257, 2.864], [7.814, 5.84, 11.549], [9.276, 9.443, 6.07], [6.092, 0.855, 2.813], [11.429, 7.985, 5.085], [12.007, 3.962, 10.27], [10.162, 11.149, 10.894], [9.505, 1.248, 5.181], [12.313, 13.436, 13.604], [2.896, 11.555, 2.591]]}}, "structure_relaxed_by_dft": {"cubic_cell_side_angstrom": 14.155, "positions_angstrom": {"Ge": [[3.416, 6.093, 11.856], [3.605, 0.854, 8.777], [0.469, 9.015, 12.705], [8.262, 10.095, 11.328], [7.238, 6.656, 3.643], [1.285, 6.64, 8.679], [4.246, 9.315, 2.516]], "Si": [[10.639, 1.967, 9.22], [13.271, 11.414, 0.515], [9.447, 2.624, 7.225], [2.885, 13.594, 6.036], [7.352, 0.998, 9.659], [10.251, 12.412, 8.755], [0.072, 8.706, 8.554], [0.396, 3.16, 2.199], [2.897, 9.769, 6.079], [8.078, 2.423, 3.514], [12.156, 5.343, 8.029], [3.909, 7.669, 0.772], [3.653, 11.684, 4.923], [11.066, 4.683, 2.227]], "Te": [[12.346, 5.465, 0.263], [2.567, 12.597, 8.378], [6.396, 11.928, 11.192], [9.231, 1.326, 11.264], [10.194, 4.93, 6.482], [2.152, 1.13, 13.47], [12.133, 9.387, 13.855], [4.802, 5.147, 9.895], [11.121, 11.415, 6.634], [12.107, 0.007, 8.629], [5.672, 5.895, 1.08], [0.227, 5.077, 6.872], [6.912, 4.228, 4.773], [0.399, 10.357, 10.364], [1.349, 2.107, 9.373], [4.024, 9.609, 8.334], [9.158, 3.259, 1.385], [3.84, 6.697, 7.831], [2.095, 4.9, 2.91], [1.376, 0.831, 2.612], [13.182, 11.571, 3.048], [4.768, 1.103, 6.42], [4.047, 8.553, 12.562], [7.159, 3.018, 8.17], [0.801, 0.179, 11.261], [6.176, 11.88, 4.96], [11.905, 7.734, 8.9], [7.948, 8.039, 9.688], [0.936, 5.823, 11.135], [6.117, 0.486, 0.099], [8.208, 9.381, 13.824], [9.541, 6.983, 13.265], [5.947, 11.795, 13.954], [10.481, 11.283, 2.794], [4.138, 4.259, 13.541], [0.704, 0.486, 5.356], [3.462, 7.86, 4.531], [0.376, 9.836, 6.294], [9.996, 7.026, 3.002], [9.781, 13.209, 0.896], [7.829, 13.09, 8.208], [6.946, 7.42, 6.144], [1.504, 6.9, 1.068], [14.119, 3.17, 13.877], [12.537, 3.343, 3.764], [1.366, 11.459, 13.583], [5.136, 1.114, 10.887], [6.725, 10.129, 2.875], [7.66, 6.01, 11.527], [8.92, 9.444, 6.14], [5.889, 1.394, 2.668], [11.185, 8.014, 5.389], [11.867, 3.974, 10.132], [10.618, 11.169, 10.904], [9.484, 1.057, 5.173], [12.263, 13.685, 14.039], [2.797, 11.481, 2.579]]}}, "run_times": ["a learned potential's quench at 0.5 K/ps in LAMMPS, 4 melts to a run, 4 runs (400 atoms): 4,329 to 4,925 s each on 4 vCPUs (AMD EPYC).", "a learned potential's quench of 6 small cells in LAMMPS (78 atoms): 200 s on 4 vCPUs (AMD EPYC).", "r²SCAN-D3 relaxation, 6 runs (78 to 81 atoms): 97 to 627 s each on 16 vCPUs (AMD EPYC, Intel Xeon).", "r²SCAN-D3 single point, 6 runs (78 to 81 atoms): 10 to 36 s each on 16 vCPUs (AMD EPYC).", "HSE06 single point, 6 runs (78 to 81 atoms): 26 to 81 s each on 16 vCPUs (AMD EPYC)."]}